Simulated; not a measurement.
{"capacitor": "A film of polar (Pca2₁) Hf₀.₅Zr₀.₅O₂ (001), 8 cation planes thick, at the polar bulk's lattice, between Ti-ended TiN(111) electrodes, polarised upwards, with one added O atom between cation planes 4 and 5", "model": "It's a periodic stack at 0 K, which starts as one domain with abrupt, coherent interfaces, though the search may move their outermost anions. One slab of the electrode joins the film's top to the next image's bottom, which shorts the capacitor. The cell's area is 79.2 Å², each plane has 6 of the film's cations, and the electrodes are strained onto it. The alloy is one ordered arrangement, with the same composition in every layer, so its gap can differ from a random alloy's. Unless a change is named, the film starts stoichiometric, with each face ending in half of a plane of O, one for each outermost cation. Polarisation is counted from the cubic fluorite's, with every O kept between its two planes of cations.", "method": "Plane-wave PAW DFT in VASP 6.6.1 at 520 eV, with 2 irreducible k-points, Gaussian smearing of 0.15 eV and no spin. For each face the learned potential PET-MAD proposed structures, from a basin-hopping search of the registry and the outermost atoms' places, at one orientation of the electrode. Where it found several low ones, they were ranked by three DFT steps each, in a film of 6 cation planes whose middle was held as in the bulk. The whole stack's atoms and its third cell vector were then relaxed in r²SCAN+rVV10, with PET-MAD proposing the steps. Every other method is a single point on that structure. In that relaxed stack PET-MAD tried 24 places for the atom. PET-MAD can miss a charged form or a better site, so a last start was copied from the ion that DFT found in another of our calculations. After three DFT steps the potential's best starts, and then that one, had -0.49 eV (where the defect left its sort of site) and 0.00 eV over the one that was relaxed in r²SCAN+rVV10, as a neutral cell. The defect repeats every 79 Å² (1.3×10¹⁴ cm⁻²), with its nearest image 5.2 Å away. A defect can trade electrons with the electrodes, and a charged one is then a sheet of charge, which can cost more than a dilute one would. The O comes from O₂ at 0 K, with no zero-point energy or correction of the molecule's binding. Where atoms took each other's sites, the defect is given where it ended. The bands' shifts are those of the electrostatic potential at the cations. A barrier is the distance from the Fermi level to the film's band edge, extrapolated to its outermost cations along the straight line of the electrostatic potential at its middle's atoms, whose slope is the field. In a polar (001) fluorite that line is fitted with a tail from each face, which falls to 31% a plane, so its field is the one that the middle would have without the faces' distortions. r²SCAN+rVV10's edges are those of a crystal that repeats the film's middle, on a Γ-centred mesh and without spin–orbit coupling. A layer's offset is null where it lacks a fifth or more of the bulk's anions.", "known_errors": "These energies have no measured values to be checked against. Faces of nearly the same energy can have very different barriers, and the search can miss a lower one. Between HfO₂, Hf₀.₅Zr₀.₅O₂ and ZrO₂ on one electrode, beyond the usual shift between those films, 30% of the barriers differed by over 0.25 eV (14% of their mean), and the worst by 2.5 eV, which can reverse the change on switching. So such a difference may come from the face that was found, and not from the film or electrode.", "numerical_checks": "The relaxation took 12 DFT points, and left a largest force of 0.021 eV/Å. A single point with spin ended with moments of up to 0.30 µB, on Ti, and an energy 0.108 eV a cell lower.", "the_film's_bulk": {"lattice": "stress-free", "atoms_in_its_cell": 12, "that_cell's_r²SCAN+rVV10_edges_A": [5.245, 5.035, 5.057], "angles_deg": [90.0, 90.0, 90.0], "gaps_eV": {"r²SCAN+rVV10": 4.59, "PBEsol": 4.03, "LDA": 3.97, "RPBE": 4.14, "TASK": 5.33, "HSE06": 5.75}, "the_polar_phase's_r²SCAN+rVV10_polarisation_across_the_film_uC_per_cm2": 54.7, "its_PBEsol_optical_permittivity": 5.22}, "the_electrodes": {"crystal": "rock-salt TiN", "face": "Ti-ended TiN(111)", "r²SCAN+rVV10_bulk_a_b_c_A": [4.222, 4.222, 4.222], "principal_strains_to_fit_the_film_percent": [1.4, 1.2], "atomic_planes": 7, "atoms_in_its_first_plane": {"Ti": 10}}, "energy_to_make_it_eV": {"r²SCAN+rVV10": -3.62, "PBEsol": -3.25, "LDA": -3.63, "RPBE": -2.72, "the_methods_agree_in_sign": "yes", "PBEsol_on_a_finer_k-mesh": -3.24, "r²SCAN+rVV10_with_spin": -3.62}, "without_the_defect": {"outcome": "It stays polar, with 90% of the bulk's polarisation across its middle, though at a face it became distorted.", "r²SCAN+rVV10_barriers_at_the_bottom_and_top_eV": {"for_electrons": [0.93, 0.39], "for_holes": [3.65, 4.19]}, "r²SCAN+rVV10_upward_field_MV_per_cm": -3.1}, "r²SCAN+rVV10_surroundings": {"the_moved_or_added_atom": {"height_above_the_bottom_cation_plane_A": 9.6, "its_nearest_atoms_A": "Hf 2.06; Zr 2.10; Zr 2.10; O 2.30; O 2.42; O 2.44; O 2.46; O 2.54", "Bader_charge_e": -1.26}, "electrons_that_the_electrode's_own_atoms_gain_at_the_bottom_and_top_by_Bader": [-0.09, -0.06], "cation_planes_from_the_bottom": {"height_A": [0.0, 2.49, 5.02, 7.53, 10.02, 12.58, 15.1, 17.43], "cations'_offset_above_their_layer's_anions_A": [null, 0.31, 0.32, 0.32, 0.22, 0.16, 0.1, null], "that_offset_in_the_bulk_A": [0.29, 0.29, 0.29, 0.29, 0.29, 0.29, 0.29, 0.29], "states_at_the_Fermi_level_per_eV_and_cation": [0.21, 0.0092, 0.00099, 0.0001, 0.00028, 0.0054, 0.029, 0.25], "cations'_mean_Bader_charge_e": [2.23, 2.67, 2.67, 2.67, 2.67, 2.66, 2.55, 2.03], "that_offset_without_the_defect_A": [null, 0.25, 0.26, 0.26, 0.26, 0.26, 0.18, null], "the_defect's_shift_of_the_bands_against_the_Fermi_level_eV": [0.1, 0.32, 0.47, 0.63, 0.56, 0.41, 0.29, 0.07]}}, "r²SCAN+rVV10_structure": {"formula": "O97Hf24Zr24Ti40N30", "cell_A": [[5.245, 0.0, 0.0], [0.005, 15.105, 0.0], [0.849, -7.613, 29.985]], "only_these_atoms_are_printed": "those within 4.5 Å of the defect", "atoms_x_y_z_A": "O 3.35 10.83 5.58; O 4.08 8.51 6.26; O 1.45 8.93 6.31; Hf 0.28 12.62 7.48; Hf 0.24 7.53 7.52; Zr 2.88 9.93 7.57; O 2.13 11.82 7.85; O 4.85 10.78 7.95; O 1.97 6.53 8.29; O 3.98 8.33 8.76; O 1.36 13.95 8.83; O 4.02 13.50 8.83; O 1.22 8.84 8.84; O 3.07 10.40 9.60; Hf 5.04 9.91 9.94; Zr 2.61 12.41 9.99; Zr 2.53 7.67 10.08; O 0.79 11.54 10.62; O 1.52 13.80 11.34; O 4.21 13.80 11.39; O 4.13 8.63 11.40; O 1.50 8.94 11.48; O 3.68 11.42 11.57; Hf 0.09 12.43 12.47; Zr 2.92 9.94 12.73; O 1.80 11.49 13.46; O 4.58 10.90 13.73"}, "run_times": ["r²SCAN+rVV10 relaxation of the film's bulk crystal in VASP (12 atoms): 974 s on 32 vCPUs (AMD EPYC).", "r²SCAN+rVV10, PBEsol, LDA, RPBE, TASK band edges of the film's bulk crystal in VASP (12 atoms): 110 s on 32 vCPUs (AMD EPYC).", "HSE06 band edges of the film's bulk crystal in VASP (12 atoms): 2,856 s on 32 vCPUs (AMD EPYC).", "r²SCAN+rVV10 Berry phases and PBEsol optical permittivity of the film's bulk crystal in VASP (12 atoms): 1,084 s on 32 vCPUs (AMD EPYC).", "r²SCAN+rVV10 relaxation of an electrode's bulk crystal in VASP (8 atoms): 752 s on 16 vCPUs (AMD EPYC).", "r²SCAN+rVV10 relaxation and single points of a molecule in VASP (2 atoms): 313 s on 16 vCPUs (AMD EPYC).", "search for an interface's structure with the learned potential PET-MAD, 2 runs (142 atoms): 795 to 835 s each on 32 vCPUs (AMD EPYC).", "first relaxation of a capacitor with the learned potential PET-MAD, 8 runs (178 to 214 atoms): 18 to 47 s each on 8 vCPUs (AMD EPYC, Intel Xeon).", "r²SCAN+rVV10 relaxation of a capacitor in VASP, with steps from PET-MAD, 13 runs (178 to 215 atoms): 1,560 to 9,263 s each on 32 vCPUs (AMD EPYC, Intel Xeon).", "search for a defect's site with the learned potential PET-MAD (214 atoms): 109 s on 32 vCPUs (Intel Xeon).", "r²SCAN+rVV10 single point of a capacitor in VASP, with Bader charges by critic2, 2 runs (214 to 215 atoms): 2,451 to 2,504 s each on 32 vCPUs (AMD EPYC).", "PBEsol, LDA, RPBE single points of a capacitor in VASP, 2 runs (214 to 215 atoms): 2,857 to 3,856 s each on 32 vCPUs (Intel Xeon).", "PBEsol single point of a capacitor in VASP, 2 runs (214 to 215 atoms): 2,385 to 3,536 s each on 32 vCPUs (AMD EPYC, Intel Xeon).", "r²SCAN+rVV10 single point of a capacitor with spin in VASP, 2 runs (214 to 215 atoms): 4,226 to 5,934 s each on 32 vCPUs (AMD EPYC).", "TASK single point of a capacitor in VASP (214 atoms): 1,863 s on 32 vCPUs (AMD EPYC).", "r²SCAN+rVV10 band edges and Berry phase of a crystal that repeats the film's middle in VASP (12 atoms): 80 s on 32 vCPUs (AMD EPYC)."]}